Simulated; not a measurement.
{"formula": "Ti5Ru6In", "space_group": "Immm", "property": "Bader charges", "method": {"name": "r²SCAN, with Bader's analysis of the density", "program": "our DFT code", "known_error": "In our tests on over 100 crystals, our DFT code's and VASP's mean charges of an element differed by 0.01 e in the median, and by about 0.3 e at most, in perchlorates, where our DFT code's match a calculation with all the electrons."}, "notes": ["A Bader charge is not an oxidation state: in a salt it's usually smaller, and in an alloy it also counts how the atoms share the space.", "Our own script averages the atoms' charges, and gives any maximum of the density on a bond between two like atoms of a non-metal or metalloid to those atoms.", "Electrons between the atoms, as in an electride, count as an atom's unless the density has a maximum there."], "structure": {"cell": {"a": 4.367, "b": 6.202, "c": 13.057}, "sites": [["Ti", "2a", 0, 0, 0], ["Ti", "4i", 0, 0, 0.337], ["Ti", "4j", 0.5, 0, 0.168], ["Ru", "4h", 0, 0.2636, 0.5], ["Ru", "8l", 0, 0.2434, 0.1713], ["In", "2d", 0.5, 0, 0.5]], "relaxed_in": "r²SCAN", "starting_structure": "a guess, made by putting other elements into another crystal's structure, and relaxing or resizing it with learned potentials"}, "values": {"mean_charges_e": {"Ti": 1.46, "Ru": -1.27, "In": 0.35}, "mean_basin_volumes_Å3": {"Ti": 9.2, "Ru": 19.3, "In": 14.9}}, "ground_state": {"method": "r²SCAN", "program": "our DFT code", "energy_above_hull_meV_per_atom": 3, "magnetic_order": "none"}, "run_times": {"this_property": ["Our DFT code, r²SCAN single point with Bader charges (12 atoms, 480 k-points): 46 s on 4 vCPUs (AMD EPYC)."]}}